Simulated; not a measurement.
{"formula": "PtPoBr2", "space_group": "P2_1/m", "property": "orbital make-up of the electronic states", "method": {"name": "r²SCAN+rVV10, with Löwdin's projections of the states", "program": "our DFT code", "known_error": "In our tests on 61 crystals, our DFT code and VASP agreed within 0.05 eV on a centre and 1 point on a share nine times in ten, but another choice of orbitals often changes a share by 10 to 60% of itself, and typically moves a centre by 0.1 eV, or by 0.3 for an early metal's d and 0.7 for a metal's p."}, "notes": ["Our DFT code projects the states on free atoms' orbitals, made orthogonal by Löwdin's method, and our own script averages over energy, so counts and shares are approximate.", "A shell's centre is the mean energy of the middle 80% of its filled states, over all its element's atoms, and its marks are the means around their 10% and 90% points. Its count includes its share of the bonds, so a formally empty shell has one too.", "Energies are from the valence-band top, and states are counted down to −12 eV, or −17 for Po 6p and Br 4p. A shell may have gaps between its marks, so its centre is a mean and needn't be a level. Weight in a distant band can pull a mark far out, and the centre too.", "The shares of the highest filled and the lowest empty state are means over any states that are degenerate with them. Those within 0.3 eV can differ, since a flatter band nearby can outweigh that state.", "The rest of the states lies in shells that aren't named, such as most elements' outer s, or in no orbital, as between the atoms. Most metals' empty p shells aren't projected on, so their neighbours' counts and shares take in part of that weight.", "These states are calculated without spin–orbit coupling, which would split Br 4p, Po 6p and Pt 5d.", "The remaining notes are on the crystal's structure and ground state.", "Nearly all the compounds of Po from which the hull is built are copies of like elements' compounds, so a missing competing phase is likelier than usual.", "With spin–orbit coupling a gap in r²SCAN+rVV10 is usually too narrow, so it needn't be nearer the real one than the gap without."], "caution": "The crystal's structure or ground state is in some doubt; see the notes after the results.", "structure": {"cell": {"a": 6.932, "b": 3.978, "c": 8.188, "beta": 108.2}, "sites": [["Pt", "2e", 0.2446, 0.25, 0.4893], ["Po", "2e", 0.5145, 0.25, 0.3174], ["Br", "2e", 0.0112, 0.25, 0.6833], ["Br", "2e", 0.7181, 0.25, 0.9489]], "relaxed_in": "r²SCAN+rVV10", "starting_structure": "a guess, made by putting other elements into another crystal's structure, with its cell estimated from like compounds, by learned potentials and a fit to DFT's volumes"}, "values": {"filled_shells": {"Pt 5d": {"electrons_per_atom": 8.8, "centre_eV": -3.04, "lower_mark_eV": -5.0, "upper_mark_eV": -1.4}, "Po 6p": {"electrons_per_atom": 3.4, "centre_eV": -3.89, "lower_mark_eV": -6.2, "upper_mark_eV": -1.2}, "Br 4p": {"electrons_per_atom": 5.4, "centre_eV": -2.73, "lower_mark_eV": -5.3, "upper_mark_eV": -0.9}}, "shares_within_0.3_eV_of_the_valence_band_top_percent": {"Br 4p": 63, "Pt 5d": 17, "Po 6p": 12, "the rest": 9}, "shares_within_0.3_eV_of_the_conduction_band_bottom_percent": {"Po 6p": 42, "Pt 5d": 30, "Br 4p": 21, "the rest": 7}, "shares_of_the_highest_filled_state_percent": {"Br 4p": 69, "Pt 5d": 17, "Po 6p": 6, "the rest": 9}, "shares_of_the_lowest_empty_state_percent": {"Po 6p": 42, "Pt 5d": 34, "Br 4p": 18, "the rest": 6}}, "ground_state": {"method": "r²SCAN+rVV10", "program": "our DFT code", "energy_above_hull_meV_per_atom": 0, "magnetic_order": "none"}, "notes_on_the_results": {"notes": ["The remaining notes are on the crystal's structure and ground state.", "The crystal's relaxation began in space group P-1 with 8 atoms in the primitive cell, and ended within 0.03 Å of the higher symmetry of space group P2_1/m.", "In our tests on compounds of Rh, Ir, Pd, Pt or Au with oxygen or a halogen, so narrow a gap in r²SCAN+rVV10 was typically 45 to 65% narrower than HSE06's, which may itself be too wide."]}, "run_times": {"this_property": ["Our DFT code, r²SCAN+rVV10 single point with density of states (8 atoms, 160 k-points, 882-point k-mesh for the density of states): 63 s on 16 vCPUs (Intel Xeon)."]}}